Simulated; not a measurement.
{"formula": "As8Te9", "space_group": "R-3m", "property": "Bader charges", "method": {"name": "r²SCAN+rVV10, with Bader's analysis of the density", "program": "our DFT code", "known_error": "In our tests on over 100 crystals, our DFT code's and VASP's mean charges of an element differed by 0.01 e in the median, and by about 0.3 e at most, in perchlorates, where our DFT code's match a calculation with all the electrons."}, "notes": ["Sites are numbered by element in the order of the structure's list, and are given only where an element's atoms differ by 0.05 e or more.", "A Bader charge is not an oxidation state: in a salt it's usually smaller, and in an alloy it also counts how the atoms share the space.", "Our own script averages the atoms' charges, and gives any maximum of the density on a bond between two like atoms of a non-metal or metalloid to those atoms.", "Electrons between the atoms, as in an electride, count as an atom's unless the density has a maximum there.", "The values leave out spin–orbit coupling."], "caution": "The crystal's structure or ground state is in some doubt; see the notes after the results.", "values": {"mean_charges_e": {"As": 0.13, "Te": -0.12}, "charges_of_unlike_sites_e": {"As1": 0.17, "As2": -0.02, "As3": 0.19, "As4": 0.19, "Te1": -0.19, "Te2": -0.1, "Te3": -0.19, "Te4": -0.1, "Te5": -0.05}, "mean_basin_volumes_Å3": {"As": 21.4, "Te": 32.4}}, "structure": {"cell": {"a": 4.025, "c": 98.852}, "sites": [["As", "6c", 0, 0, 0.1202], ["As", "6c", 0, 0, 0.1729], ["As", "6c", 0, 0, 0.3521], ["As", "6c", 0, 0, 0.4159], ["Te", "3a", 0, 0, 0], ["Te", "6c", 0, 0, 0.0664], ["Te", "6c", 0, 0, 0.232], ["Te", "6c", 0, 0, 0.2984], ["Te", "6c", 0, 0, 0.4697]], "relaxed_in": "r²SCAN+rVV10", "starting_structure": "a guess, made by putting other elements into another crystal's structure, and relaxing or resizing it with learned potentials"}, "ground_state": {"method": "r²SCAN+rVV10", "program": "our DFT code", "energy_above_hull_meV_per_atom": 31, "magnetic_order": "none"}, "notes_on_the_results": {"notes": ["The remaining notes are on the crystal's structure and ground state.", "Learned potentials relaxed some other structures of this formula and put them higher, and DFT didn't calculate them, so one may still be lower."]}, "run_times": {"this_property": ["Our DFT code, r²SCAN+rVV10 single point with Bader charges (17 atoms, 256 k-points): 34 s on 16 vCPUs (AMD EPYC)."]}}